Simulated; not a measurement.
{"formula": "Ba3CdRu2O9", "space_group": "P6_3/mmc", "property": "magnetic ground state among collinear orders", "method": {"name": "r²SCAN", "program": "dft", "known_error": "On insulators without a U in our tests, it told rightly whether a magnet has a net moment or is an antiferromagnet in 124 of 135, missed measured ordered moments by 0.4 μB on average, and gave an order to 9 of 22 that really have none. Its competing phases and elements may have used any of our builds. Put on one zero, their energies agreed within 0.13 meV per atom in nine of ten, but about one magnetic run in fifty ended in another state."}, "notes": ["The moments are spins alone, and a site's is that within a sphere whose radius is about 0.4 of its atom's shortest bond. That holds only a third to three quarters of a 4d or 5d ion's spin.", "A label such as O2 counts that element's sites, in the structure's order."], "caution": "Some of these results are doubtful; see the notes after them.", "structure": {"cell": {"a": 5.887, "c": 14.551}, "sites": [["Ba", "2b", 0, 0, 0.25], ["Ba", "4f", "1/3", "2/3", 0.0928], ["Cd", "2a", 0, 0, 0], ["Ru", "4f", "1/3", "2/3", 0.6582], ["O", "6h", 0.5159, 0.0318, 0.25], ["O", "12k", 0.1766, 0.3532, 0.5894]], "relaxed_in": "r²SCAN", "starting_structure": "a guess, made by putting other elements into another crystal's structure, and relaxing or resizing it with learned potentials"}, "values": {"magnetic_order": "antiferromagnetic", "kind_of_order_is_decided_in_this_method": true, "net_moment_μB_per_formula_unit": 0.0, "site_moments_μB": {"Ru": [1.42, -1.42], "O2": [0.19, -0.19]}, "list_of_orders_from_another_structure_or_filling": [{"order": "spins opposed in all of the Ru–Ru pairs at 2.44 Å and 2/3 at 5.79 Å", "energy_meV_per_magnetic_atom": -89}, {"order": "the ground state's order (spins opposed in all of the Ru–Ru pairs at 2.44 Å and all at 5.79 Å)", "energy_meV_per_magnetic_atom": -87}, {"order": "spins opposed in all of the Ru–Ru pairs at 2.44 Å and 1/3 at 5.79 Å", "energy_meV_per_magnetic_atom": -86}, {"order": "spins opposed in all of the Ru–Ru pairs at 2.44 Å and none at 5.79 Å", "energy_meV_per_magnetic_atom": -76}, {"order": "parallel spins (1.0 μB on Ru)", "energy_meV_per_magnetic_atom": 0}]}, "ground_state": {"method": "r²SCAN", "program": "dft", "energy_above_hull_meV_per_atom": 0}, "notes_on_the_results": {"notes": ["By their coarse meshes of k-points, the list's energies can be several meV off.", "The runs in the list of orders had another structure, spin state or filling of the orbitals than the ground state, so their energies don't measure the coupling of its spins.", "Spins are opposed in all of the Ru–Ru pairs at 2.67 Å. The spins form alternating (001) layers, 2.7 to 4.6 Å apart.", "This is the lowest state found from 11 collinear starts. The list's distances and energies, per Ru, are from rougher runs with fewer k-points, on the structure to which parallel spins first relaxed. With the two compared states relaxed and with the full k-points, this state lies 70 meV per Ru below parallel spins. The order that is lowest in the list has no final run to set against this one, so the pattern of the opposed spins is in doubt. The list leaves out further states, from −41 up.", "Parallel spins gain 108 meV per Ru when they are relaxed from the opposed order's symmetrised structure, with the net moment held at 12 μB in the primitive cell, instead of the 8.0 that they had reached freely. That shifts atoms by up to 0.11 Å, and the gain includes any tilts or other moves that come with it. The comparison of the orders is with that state.", "Without a U, the gap in r²SCAN of a compound with moments on an open d shell can be several times too narrow.", "The ground state leaves out spin–orbit coupling, which is strong on Ru, and can change or remove the moments, and with them the order and any gap."]}}